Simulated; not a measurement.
{"material": "F-43m SiC(110) on Pnma YScO₃(100)", "family": "junctions of semiconductors and insulators", "design": {"substrate": "YScO3", "film": "SiC", "fit": 1}, "method": "One abrupt interface between two stoichiometric slabs in vacuum, at 0 K, with the film strained to the substrate. Indices are on the axes of each space group's standard setting. Each crystal was relaxed beforehand in r²SCAN+rVV10 in VASP. The learned potential PET-MAD ranked its faces and endings, and with D3 chose the arrangement, and but for magnetic metals and some other magnets set the film's thinning and inner displacements and each slab's far face, which DFT holds as they are. r²SCAN+rVV10 in our DFT code (PAW, 480 eV, dipole correction) relaxed up to 6 Å on each side of the interface, and the same atoms of each slab alone, for up to three pairs of endings. The values are those of the pair with the highest work of separation less the cost of its two cuts, which is the potential's less what the bare slabs gain in DFT. Band edges are those of the unstrained bulk crystals in HSE06, plus any spin–orbit shift from r²SCAN in VASP, lined up by the atoms' potentials in each slab's middle, and followed to the interface along any field there.", "check_against_measurements": {"summary": "The valence offsets were compared with published measurements on 103 pairs, whatever face was measured, and the conduction offsets on 40, many of them derived from measured gaps. They were 0.91 and 0.93 eV off (root mean square). Half of the valence offsets were within 0.38 eV, but 19 missed by over 1 eV, and the worst by 3.9 eV. Sorted afterwards, those with a face that is said to be made neutral by a partly filled plane, or with a warning of a field, did no better than predicting no change, and those with a gap of over 6 eV were about 1.2 eV off. The work and the dipole are unchecked. About a fifth of the library was added after this comparison: most of its magnets, ordered alloys and semimetals, every crystal of over 24 atoms, and those with Pr, Nd or a noble gas.", "properties": {"valence offset": {"bar": "missed, with a mean error in a change of 0.92 eV, against a bar of 0.35 and 1.76 for predicting no change", "least_change_taken_as_resolved": "0.95 eV"}, "conduction offset": {"bar": "missed, with a mean error in a change of 0.70 eV, against a bar of 0.35 and 1.42 for predicting no change", "least_change_taken_as_resolved": "0.95 eV"}}}, "known_limit": "Our DFT code often warns that a k-mesh, which is shifted off Γ, lacks the crystal's symmetry. For 107 bulk crystals with that warning, the HSE06 gaps were within 0.1 eV of VASP's. Its effect on the slabs is untested.", "warnings": ["Nothing tests how far the two crystals would react in time, or whether this interface could be grown. Other faces, endings or oxygen contents can give very different values."], "caution": "Some of these results are doubtful; see the notes after them.", "substrate": {"formula": "YScO3", "space_group": "Pnma", "lattice_lengths_A": [5.715, 7.888, 5.417], "face": "(100)", "cells_in_the_ending": 1, "outer_planes_before_relaxing": "O₂, YO at 0.8 Å, Sc₂ at 1.1 Å, YO at 1.4 Å", "on_the_relaxed_bare_face": "each element's outermost atom lies at a depth of 0.0 Å for O, 0.7 Å for Y and 0.9 Å for Sc", "hse06_gap_eV": 6.3, "r2scan_rvv10_gap_without_spin_orbit_coupling_eV": 5.03, "spin_orbit_coupling_included": true, "bare_ionisation_energy_eV": 7.09, "bare_electron_affinity_eV": 0.79}, "film": {"formula": "SiC", "space_group": "F-43m", "lattice_lengths_A": [4.35, 4.35, 4.35], "face": "(110)", "cells_in_the_ending": 1, "outer_planes_before_relaxing": "SiC, SiC at 1.5 Å", "on_the_relaxed_bare_face": "each element's outermost atom lies at a depth of 0.0 Å for C and 0.2 Å for Si", "note": "The lattice lengths are the unstrained crystal's, and the bare levels the strained film's.", "hse06_gap_eV": 2.22, "r2scan_rvv10_gap_without_spin_orbit_coupling_eV": 1.68, "spin_orbit_coupling_included": false, "bare_ionisation_energy_eV": 6.95, "bare_electron_affinity_eV": 4.72}, "fit": "3 cells of SiC(110) on 1 of YScO₃(100), with [1-1-2] along [001], in 42.7 Å² and 142 atoms; the film is strained by +4.7% and +1.7% in the plane and −0.7% along its normal", "values": {"valence_offset_eV": 2.69, "conduction_offset_eV": -1.39, "work_of_separation_J_per_m2": 2.97, "shortest_distance_across_A": 1.69, "interface_dipole_eV": 2.54, "alignment": "straddling (type I), with the lower conduction edge in SiC and the higher valence edge in SiC"}, "standard_errors": {}, "definitions": {"valence_offset_eV": "The film's valence edge less the substrate's.", "conduction_offset_eV": "The film's conduction edge less the substrate's.", "work_of_separation_J_per_m2": "The energy to part the interface into two relaxed slabs, with the film still strained.", "shortest_distance_across_A": "The shortest distance between an atom of the substrate and one of the film.", "interface_dipole_eV": "How far joining raises the film's levels against the substrate's, from where a common vacuum level puts them."}, "search": ["the learned potential PET-MAD, with D3's dispersion, relaxed 32 placings, and has a work of separation of 3.06 J/m² for this one", "YScO₃ ends, before relaxing and in one cell of its face, in O₂, YO at 0.8 Å, Sc₂ at 1.1 Å, YO at 1.4 Å", "SiC ends, before relaxing and in one cell of its face, in SiC, SiC at 1.5 Å"], "other_endings": [], "bonding": "shortest distance across 1.69 Å (Si–O, the film's atom first); contacts within 1.17 times their covalent radii and 0.7 Å of both atoms' shortest: Si–O 7.0 per nm² at 1.69–1.78 Å, C–Sc 4.7 per nm² at 2.29–2.42 Å, C–Y 4.7 per nm² at 2.38–3.01 Å", "structure": {"cell_A": [[5.417, 0.0, 0.0], [0.0, 7.888, 0.0], [0.0, 0.0, 50.4]], "symbols": "O O Y O Sc Sc O Y O O O O Y O Sc Sc O Y O O O O Y O Sc Sc O Y O O O O Y O Sc Sc O Y O O O O Y O Sc Sc O Y O O O O Y O Sc Sc O Y O O O O Y O Sc Sc O Y O O Si C Si C Si C Si C Si C Si C Si C Si C Si C Si C Si C Si C Si C Si C Si C Si C Si C Si C Si C Si C Si C Si C Si C Si C Si C Si C Si C Si C Si C Si C Si C Si C Si C Si C Si C Si C", "substrate_atoms": 70, "positions_from_the_learned_potential_A": [[3.43, 3.81, 6.78], [3.43, 0.14, 6.78], [2.8, 5.92, 7.45], [0.57, 1.97, 7.23], [5.25, 0.12, 7.64], [5.25, 3.83, 7.64], [4.91, 5.92, 7.79], [2.65, 1.98, 7.79], [1.57, 4.49, 8.74], [1.57, 7.35, 8.74], [4.4, 3.44, 9.38], [4.4, 0.51, 9.38], [0.15, 5.92, 10.05], [1.99, 1.97, 10.06], [2.67, 0.02, 10.42], [2.67, 3.92, 10.42], [3.39, 5.92, 10.67], [5.3, 1.97, 10.81], [1.04, 4.48, 11.57], [1.05, 7.35, 11.57], [3.73, 3.41, 12.18], [3.73, 0.53, 12.18], [2.61, 5.92, 12.91], [0.7, 1.97, 12.95], [0.0, 0.0, 13.28], [0.0, 3.94, 13.28], [4.71, 5.92, 13.6], [2.81, 1.97, 13.64], [1.68, 4.48, 14.38], [1.68, 7.36, 14.38], [4.39, 3.41, 15.03], [4.39, 0.53, 15.03], [0.1, 5.92, 15.77], [2.01, 1.97, 15.81], [2.71, 0.0, 16.14], [2.71, 3.94, 16.14], [3.41, 5.92, 16.46], [5.31, 1.97, 16.5], [1.03, 4.48, 17.24], [1.03, 7.36, 17.24], [3.73, 3.41, 17.89], [3.73, 0.53, 17.89], [2.61, 5.92, 18.63], [0.7, 1.97, 18.67], [0.0, 0.0, 18.99], [0.0, 3.94, 18.99], [4.71, 5.92, 19.32], [2.81, 1.97, 19.36], [1.68, 4.48, 20.1], [1.68, 7.36, 20.1], [4.37, 3.27, 20.63], [4.41, 0.36, 20.8], [5.41, 6.18, 21.58], [2.09, 2.0, 21.53], [2.66, 0.03, 21.86], [2.82, 3.93, 21.77], [3.2, 5.93, 22.1], [5.37, 1.85, 22.07], [1.72, 3.95, 23.56], [0.93, 7.81, 22.87], [4.25, 3.24, 23.27], [3.7, 0.44, 23.69], [2.88, 5.88, 24.34], [0.29, 1.92, 25.35], [5.37, 7.69, 24.84], [0.07, 4.04, 24.7], [5.12, 5.86, 23.96], [2.83, 2.23, 24.71], [3.6, 4.26, 25.66], [1.75, 7.25, 25.58], [3.56, 2.42, 43.42], [5.11, 1.55, 43.62], [0.67, 2.28, 42.22], [2.44, 1.59, 42.2], [3.38, 2.28, 40.62], [5.18, 1.61, 40.64], [0.67, 2.28, 39.11], [2.46, 1.61, 39.11], [3.38, 2.28, 37.59], [5.18, 1.61, 37.59], [0.67, 2.28, 36.06], [2.47, 1.61, 36.06], [3.38, 2.28, 34.53], [5.18, 1.61, 34.53], [0.67, 2.28, 33.0], [2.47, 1.61, 33.0], [3.38, 2.28, 31.48], [5.18, 1.61, 31.47], [0.68, 2.28, 29.95], [2.48, 1.61, 29.97], [3.39, 2.29, 28.43], [5.18, 1.6, 28.4], [0.77, 2.34, 26.99], [2.49, 1.62, 26.99], [1.75, 5.05, 43.42], [3.31, 4.18, 43.62], [4.28, 4.91, 42.22], [0.63, 4.22, 42.2], [1.58, 4.91, 40.62], [3.38, 4.24, 40.64], [4.28, 4.91, 39.11], [0.66, 4.24, 39.11], [1.57, 4.91, 37.59], [3.37, 4.24, 37.59], [4.28, 4.91, 36.06], [0.66, 4.24, 36.06], [1.57, 4.91, 34.53], [3.37, 4.24, 34.53], [4.28, 4.91, 33.0], [0.66, 4.24, 33.0], [1.57, 4.91, 31.47], [3.37, 4.24, 31.49], [4.28, 4.92, 29.97], [0.66, 4.24, 29.95], [1.57, 4.91, 28.38], [3.36, 4.24, 28.47], [4.32, 4.94, 27.05], [0.64, 4.22, 26.91], [5.36, 7.67, 43.42], [1.5, 6.81, 43.62], [2.47, 7.54, 42.22], [4.24, 6.85, 42.2], [5.19, 7.54, 40.62], [1.57, 6.87, 40.64], [2.47, 7.54, 39.11], [4.27, 6.87, 39.11], [5.18, 7.54, 37.59], [1.57, 6.87, 37.59], [2.48, 7.54, 36.06], [4.27, 6.87, 36.06], [5.18, 7.54, 34.53], [1.57, 6.87, 34.53], [2.48, 7.54, 33.0], [4.27, 6.87, 33.0], [5.18, 7.54, 31.46], [1.56, 6.87, 31.48], [2.47, 7.54, 29.96], [4.27, 6.87, 29.93], [5.18, 7.53, 28.36], [1.55, 6.87, 28.42], [2.54, 7.64, 27.01], [4.24, 6.85, 26.83]], "relaxed_positions_A": [[3.43, 3.81, 6.78], [3.43, 0.14, 6.78], [2.8, 5.92, 7.45], [0.57, 1.97, 7.23], [5.25, 0.12, 7.64], [5.25, 3.83, 7.64], [4.91, 5.92, 7.79], [2.65, 1.98, 7.79], [1.57, 4.49, 8.74], [1.57, 7.35, 8.74], [4.4, 3.44, 9.38], [4.4, 0.51, 9.38], [0.15, 5.92, 10.05], [1.99, 1.97, 10.06], [2.67, 0.02, 10.42], [2.67, 3.92, 10.42], [3.39, 5.92, 10.67], [5.3, 1.97, 10.81], [1.04, 4.48, 11.57], [1.05, 7.35, 11.57], [3.73, 3.41, 12.18], [3.73, 0.53, 12.18], [2.61, 5.92, 12.91], [0.7, 1.97, 12.95], [0.0, 0.0, 13.28], [0.0, 3.94, 13.28], [4.71, 5.92, 13.6], [2.81, 1.97, 13.64], [1.68, 4.48, 14.38], [1.68, 7.36, 14.38], [4.39, 3.41, 15.03], [4.39, 0.53, 15.03], [0.1, 5.92, 15.77], [2.01, 1.97, 15.81], [2.71, 0.0, 16.14], [2.71, 3.94, 16.14], [3.41, 5.92, 16.46], [5.31, 1.97, 16.5], [1.03, 4.48, 17.24], [1.03, 7.36, 17.24], [3.73, 3.41, 17.89], [3.73, 0.53, 17.89], [2.61, 5.92, 18.63], [0.7, 1.97, 18.67], [0.0, 0.0, 18.99], [0.0, 3.94, 18.99], [4.71, 5.92, 19.32], [2.81, 1.97, 19.36], [1.68, 4.48, 20.1], [1.68, 7.36, 20.1], [4.37, 3.26, 20.62], [4.42, 0.37, 20.79], [5.41, 6.19, 21.62], [2.08, 2.0, 21.51], [2.67, 0.04, 21.87], [2.82, 3.92, 21.78], [3.19, 5.93, 22.09], [5.37, 1.85, 22.12], [1.69, 3.95, 23.53], [0.95, 7.81, 22.88], [4.22, 3.27, 23.26], [3.73, 0.48, 23.65], [2.86, 5.88, 24.34], [0.25, 1.93, 25.34], [5.35, 7.71, 24.87], [0.05, 4.05, 24.71], [5.11, 5.88, 23.96], [2.82, 2.23, 24.72], [3.59, 4.27, 25.65], [1.76, 7.29, 25.56], [3.55, 2.43, 43.44], [5.1, 1.57, 43.64], [0.66, 2.29, 42.24], [2.43, 1.6, 42.22], [3.37, 2.3, 40.64], [5.17, 1.63, 40.66], [0.66, 2.29, 39.13], [2.45, 1.62, 39.13], [3.37, 2.29, 37.61], [5.17, 1.62, 37.61], [0.66, 2.29, 36.08], [2.46, 1.62, 36.08], [3.37, 2.29, 34.55], [5.17, 1.62, 34.55], [0.66, 2.29, 33.02], [2.46, 1.62, 33.02], [3.36, 2.3, 31.5], [5.16, 1.63, 31.49], [0.67, 2.3, 29.96], [2.47, 1.64, 29.98], [3.38, 2.31, 28.44], [5.16, 1.61, 28.4], [0.75, 2.35, 27.0], [2.47, 1.63, 27.0], [1.74, 5.06, 43.44], [3.3, 4.2, 43.64], [4.27, 4.92, 42.24], [0.62, 4.23, 42.22], [1.56, 4.93, 40.64], [3.37, 4.26, 40.66], [4.27, 4.92, 39.13], [0.65, 4.25, 39.13], [1.56, 4.92, 37.61], [3.36, 4.25, 37.61], [4.27, 4.92, 36.08], [0.65, 4.25, 36.08], [1.56, 4.92, 34.55], [3.36, 4.25, 34.55], [4.27, 4.92, 33.02], [0.65, 4.25, 33.02], [1.56, 4.93, 31.49], [3.36, 4.26, 31.5], [4.27, 4.93, 29.99], [0.65, 4.26, 29.96], [1.56, 4.93, 28.4], [3.35, 4.26, 28.48], [4.3, 4.95, 27.06], [0.63, 4.24, 26.92], [5.35, 7.69, 43.44], [1.49, 6.83, 43.64], [2.46, 7.55, 42.24], [4.23, 6.86, 42.22], [5.18, 7.56, 40.64], [1.56, 6.89, 40.66], [2.46, 7.55, 39.13], [4.26, 6.88, 39.13], [5.17, 7.55, 37.61], [1.56, 6.88, 37.61], [2.47, 7.55, 36.08], [4.26, 6.88, 36.08], [5.17, 7.55, 34.55], [1.56, 6.88, 34.55], [2.47, 7.55, 33.02], [4.26, 6.88, 33.02], [5.17, 7.56, 31.48], [1.55, 6.89, 31.49], [2.46, 7.56, 29.97], [4.26, 6.89, 29.94], [5.16, 7.54, 28.37], [1.54, 6.88, 28.42], [2.52, 7.65, 27.02], [4.22, 6.86, 26.84]], "largest_force_eV_per_A": 0.067}, "notes_on_the_results": {"warnings": ["Alone, the slab of SiC has states deep in its gap, as a face that isn't fully reconstructed does. Its bare levels, the dipole and the work may therefore be far from a real surface's, and so may the line-up where the crystals hardly bond.", "The joined cell has rearranged, moving an atom of O in YScO₃ by 1.9 Å, and another search could end elsewhere."]}, "run_times": ["structure search with the learned potential PET-MAD and D3 (142 atoms): 366 s on 16 vCPUs (Intel Xeon).", "r²SCAN+rVV10 potentials and edges of a bulk crystal in our DFT code, 2 runs (2 to 20 atoms): 6 to 13 s each on 16 vCPUs (AMD EPYC, Intel Xeon).", "HSE06 band edges of a bulk crystal in our DFT code (20 atoms): 14 s on 60 vCPUs (AMD EPYC).", "HSE06 band edges of a bulk crystal in our DFT code (2 atoms): 8 s on 16 vCPUs (Intel Xeon).", "r²SCAN+rVV10 relaxation of a slab in our DFT code, 3 runs (70 to 142 atoms): 46 to 337 s each on 16 vCPUs (AMD EPYC, Intel Xeon).", "r²SCAN+rVV10 single point of a slab in our DFT code, 3 runs (70 to 142 atoms): 23 to 103 s each on 16 vCPUs (AMD EPYC)."]}